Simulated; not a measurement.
{"material": "R-3m Bi₂Te₂Se(0001) on Cmcm Ta₃N₅(001)", "family": "junctions of semiconductors and insulators", "design": {"substrate": "Ta3N5", "film": "Bi2Te2Se", "fit": 1}, "method": "One abrupt interface between two stoichiometric slabs in vacuum, at 0 K, with the film strained to the substrate. Indices are on the axes of each space group's standard setting. Each crystal was relaxed beforehand in r²SCAN+rVV10 in VASP. The learned potential PET-MAD ranked its faces and endings, and with D3 chose the arrangement, and but for magnetic metals and some other magnets set the film's thinning and inner displacements and each slab's far face, which DFT holds as they are. r²SCAN+rVV10 in our DFT code (PAW, 480 eV, dipole correction) relaxed up to 6 Å on each side of the interface, and the same atoms of each slab alone, for up to three pairs of endings. The values are those of the pair with the highest work of separation less the cost of its two cuts, which is the potential's less what the bare slabs gain in DFT. Band edges are those of the unstrained bulk crystals in HSE06, plus any spin–orbit shift, lined up by the atoms' potentials in each slab's middle, and followed to the interface along any field there. The spin–orbit shifts of Bi₂Te₂Se are HSE06's own, on that build. They're how far the whole zone's edges move, against the mean potential, when the coupling is turned on. The spin–orbit shifts of Ta₃N₅ are from r²SCAN in VASP.", "check_against_measurements": {"summary": "The valence offsets were compared with published measurements on 103 pairs, whatever face was measured, and the conduction offsets on 40, many of them derived from measured gaps. They were 0.91 and 0.93 eV off (root mean square). Half of the valence offsets were within 0.38 eV, but 19 missed by over 1 eV, and the worst by 3.9 eV. Sorted afterwards, those with a face that is said to be made neutral by a partly filled plane, or with a warning of a field, did no better than predicting no change, and those with a gap of over 6 eV were about 1.2 eV off. The work and the dipole are unchecked. About a fifth of the library was added after this comparison: most of its magnets, ordered alloys and semimetals, every crystal of over 24 atoms, and those with Pr, Nd or a noble gas.", "properties": {"valence offset": {"bar": "missed, with a mean error in a change of 0.92 eV, against a bar of 0.35 and 1.76 for predicting no change", "least_change_taken_as_resolved": "0.95 eV"}, "conduction offset": {"bar": "missed, with a mean error in a change of 0.70 eV, against a bar of 0.35 and 1.42 for predicting no change", "least_change_taken_as_resolved": "0.95 eV"}}}, "known_limit": "Our DFT code often warns that a k-mesh, which is shifted off Γ, lacks the crystal's symmetry. For 107 bulk crystals with that warning, the HSE06 gaps were within 0.1 eV of VASP's. Its effect on the slabs is untested.", "warnings": ["Nothing tests how far the two crystals would react in time, or whether this interface could be grown. Other faces, endings or oxygen contents can give very different values."], "caution": "Some of these results are doubtful; see the notes after them.", "substrate": {"formula": "Ta3N5", "space_group": "Cmcm", "lattice_lengths_A": [3.874, 10.24, 10.272], "face": "(001)", "cells_in_the_ending": 1, "outer_planes_before_relaxing": "TaN, N at 0.6 Å, TaN at 2.0 Å", "on_the_relaxed_bare_face": "each element's outermost atom lies at a depth of 0.0 Å for N and 0.2 Å for Ta", "hse06_gap_eV": 2.23, "r2scan_rvv10_gap_without_spin_orbit_coupling_eV": 1.58, "spin_orbit_coupling_included": true, "bare_ionisation_energy_eV": 5.38, "bare_electron_affinity_eV": 3.15}, "film": {"formula": "Bi2Te2Se", "space_group": "R-3m", "lattice_lengths_A": [4.306, 4.306, 30.945], "face": "(0001)", "cells_in_the_ending": 1, "outer_planes_before_relaxing": "Te, Bi at 1.8 Å", "on_the_relaxed_bare_face": "each element's outermost atom lies at a depth of 0.0 Å for Te, 1.8 Å for Bi and 3.6 Å for Se", "note": "The lattice lengths are the unstrained crystal's, and the bare levels the strained film's.", "hse06_gap_eV": 0.24, "r2scan_rvv10_gap_without_spin_orbit_coupling_eV": 0.54, "spin_orbit_coupling_included": true, "bare_ionisation_energy_eV": 5.4, "bare_electron_affinity_eV": 5.16}, "fit": "5 cells of Bi₂Te₂Se(0001) on 4 of Ta₃N₅(001), with [10-10] along [310], in 79.3 Å² and 235 atoms; the film is strained by +3.8% and −4.8% in the plane and +1.5% along its normal", "values": {"valence_offset_eV": null, "conduction_offset_eV": null, "work_of_separation_J_per_m2": 0.56, "shortest_distance_across_A": 2.97, "interface_dipole_eV": null, "alignment": null}, "standard_errors": {"valence_offset_eV": null, "conduction_offset_eV": null, "interface_dipole_eV": null}, "definitions": {"valence_offset_eV": "The film's valence edge less the substrate's.", "conduction_offset_eV": "The film's conduction edge less the substrate's.", "work_of_separation_J_per_m2": "The energy to part the interface into two relaxed slabs, with the film still strained.", "shortest_distance_across_A": "The shortest distance between an atom of the substrate and one of the film.", "interface_dipole_eV": "How far joining raises the film's levels against the substrate's, from where a common vacuum level puts them.", "standard_errors": "Rough allowances for tied endings, a field in a slab, charge in r²SCAN's bands or a semimetal's gap on the k-mesh. They aren't statistical, and leave out the method's own error."}, "search": ["the learned potential PET-MAD, with D3's dispersion, relaxed 32 placings, and has a work of separation of 0.70 J/m² for this one", "Ta₃N₅ ends, before relaxing and in one cell of its face, in TaN, N at 0.6 Å, TaN at 2.0 Å", "Bi₂Te₂Se ends, before relaxing and in one cell of its face, in Te, Bi at 1.8 Å"], "other_endings": [], "bonding": "shortest distance across 2.97 Å (Te–Ta, the film's atom first); contacts within 1.17 times their covalent radii and 0.7 Å of both atoms' shortest: Te–Ta 5.0 per nm² at 2.97–3.24 Å", "structure": {"cell_A": [[5.811, 5.12, 0.0], [-3.874, 10.24, 0.0], [0.0, 0.0, 69.12]], "symbols": "Ta N N Ta N N N Ta Ta N N Ta N N N Ta Ta N N Ta N N N Ta Ta N N Ta N N N Ta Ta N N Ta N N N Ta Ta N N Ta N N N Ta Ta N N Ta N N N Ta Ta N N Ta N N N Ta Ta N N Ta N N N Ta Ta N N Ta N N N Ta Ta N N Ta N N N Ta Ta N N Ta N N N Ta Ta N N Ta N N N Ta Ta N N Ta N N N Ta Ta N N Ta N N N Ta Ta N N Ta N N N Ta Ta N N Ta N N N Ta Ta N N Ta N N N Ta Ta N N Ta N N N Ta Ta N N Ta N N N Ta Te Bi Se Bi Te Te Bi Se Bi Te Te Bi Se Bi Te Te Bi Se Bi Te Te Bi Se Bi Te Te Bi Se Bi Te Te Bi Se Bi Te Te Bi Se Bi Te Te Bi Se Bi Te Te Bi Se Bi Te Te Bi Se Bi Te Te Bi Se Bi Te Te Bi Se Bi Te Te Bi Se Bi Te Te Bi Se Bi Te", "substrate_atoms": 160, "positions_from_the_learned_potential_A": [[1.93, 6.58, 7.22], [-0.0, 7.14, 6.96], [-0.0, 9.94, 7.68], [-0.0, 8.36, 8.78], [1.94, 7.63, 8.89], [0.0, 9.78, 10.29], [-0.0, 7.11, 10.69], [1.94, 6.5, 10.89], [-0.0, 8.87, 12.1], [1.94, 8.28, 12.24], [1.94, 5.6, 12.71], [1.94, 7.14, 14.05], [0.0, 7.81, 14.05], [1.94, 5.6, 15.4], [1.94, 8.28, 15.87], [-0.0, 8.87, 16.01], [1.94, 6.49, 17.24], [0.0, 7.08, 17.38], [-0.0, 9.76, 17.85], [-0.0, 8.22, 19.19], [1.94, 7.55, 19.19], [-0.0, 9.76, 20.53], [0.0, 7.08, 21.0], [1.94, 6.49, 21.14], [-0.0, 8.87, 22.37], [1.94, 8.28, 22.51], [1.94, 5.6, 22.98], [1.94, 7.14, 24.33], [0.0, 7.81, 24.33], [1.94, 5.6, 25.67], [1.94, 8.28, 26.14], [-0.0, 8.87, 26.28], [1.94, 6.49, 27.5], [0.0, 7.1, 27.67], [0.01, 9.77, 28.1], [0.02, 8.32, 29.62], [1.95, 7.6, 29.49], [-0.01, 9.87, 30.77], [0.02, 7.08, 31.32], [1.95, 6.5, 31.18], [-1.94, 6.58, 7.22], [1.93, 12.26, 6.96], [1.94, 15.06, 7.68], [1.94, 13.48, 8.78], [-1.94, 7.63, 8.89], [1.94, 14.9, 10.29], [1.94, 12.23, 10.69], [-1.93, 6.5, 10.89], [1.94, 13.99, 12.1], [-1.94, 8.28, 12.24], [-1.94, 5.6, 12.71], [-1.94, 7.14, 14.05], [1.94, 12.93, 14.05], [-1.94, 5.6, 15.4], [-1.94, 8.28, 15.87], [1.94, 13.99, 16.01], [-1.94, 6.49, 17.24], [1.94, 12.2, 17.38], [1.94, 14.88, 17.85], [1.94, 13.34, 19.19], [-1.94, 7.55, 19.19], [1.94, 14.88, 20.53], [1.94, 12.2, 21.0], [-1.94, 6.49, 21.14], [1.94, 13.99, 22.37], [-1.94, 8.28, 22.51], [-1.94, 5.6, 22.98], [-1.94, 7.14, 24.33], [1.94, 12.93, 24.33], [-1.94, 5.6, 25.67], [-1.94, 8.28, 26.14], [1.94, 13.99, 26.28], [-1.92, 6.49, 27.5], [1.94, 12.22, 27.67], [1.94, 14.89, 28.09], [1.94, 13.42, 29.59], [-1.93, 7.59, 29.49], [1.94, 15.0, 30.7], [1.94, 12.2, 31.31], [-1.93, 6.55, 31.2], [-0.0, 11.7, 7.22], [1.93, 2.02, 6.96], [1.94, 4.82, 7.68], [1.94, 3.24, 8.78], [-0.0, 12.75, 8.89], [1.94, 4.66, 10.29], [1.94, 1.99, 10.69], [0.0, 11.62, 10.89], [1.94, 3.75, 12.1], [0.0, 13.4, 12.24], [0.0, 10.72, 12.71], [0.0, 12.26, 14.05], [1.94, 2.69, 14.05], [0.0, 10.72, 15.4], [0.0, 13.4, 15.87], [1.94, 3.75, 16.01], [-0.0, 11.61, 17.24], [1.94, 1.96, 17.38], [1.94, 4.64, 17.85], [1.94, 3.1, 19.19], [-0.0, 12.67, 19.19], [1.94, 4.64, 20.53], [1.94, 1.96, 21.0], [-0.0, 11.61, 21.14], [1.94, 3.75, 22.37], [0.0, 13.4, 22.51], [0.0, 10.72, 22.98], [0.0, 12.26, 24.33], [1.94, 2.69, 24.33], [0.0, 10.72, 25.67], [0.0, 13.4, 26.14], [1.94, 3.75, 26.28], [0.01, 11.61, 27.51], [1.93, 1.98, 27.67], [1.93, 4.65, 28.08], [1.94, 3.17, 29.57], [-0.0, 12.7, 29.48], [1.97, 4.77, 30.65], [1.92, 1.97, 31.32], [-0.01, 11.64, 31.2], [-0.0, 1.46, 7.22], [3.87, 7.14, 6.96], [3.87, 9.94, 7.68], [3.87, 8.36, 8.78], [-0.0, 2.51, 8.89], [3.88, 9.78, 10.29], [3.87, 7.11, 10.69], [0.0, 1.38, 10.89], [3.87, 8.87, 12.1], [-0.0, 3.16, 12.24], [0.0, 0.48, 12.71], [0.0, 2.02, 14.05], [3.87, 7.81, 14.05], [0.0, 0.48, 15.4], [-0.0, 3.16, 15.87], [3.87, 8.87, 16.01], [-0.0, 1.37, 17.24], [3.87, 7.08, 17.38], [3.87, 9.76, 17.85], [3.87, 8.22, 19.19], [0.0, 2.43, 19.19], [3.87, 9.76, 20.53], [3.87, 7.08, 21.0], [-0.0, 1.37, 21.14], [3.87, 8.87, 22.37], [-0.0, 3.16, 22.51], [0.0, 0.48, 22.98], [0.0, 2.02, 24.33], [3.87, 7.81, 24.33], [0.0, 0.48, 25.67], [-0.0, 3.16, 26.14], [3.87, 8.87, 26.28], [-0.01, 1.37, 27.5], [3.87, 7.1, 27.67], [3.88, 9.78, 28.1], [3.89, 8.34, 29.62], [-0.01, 2.48, 29.48], [3.9, 9.89, 30.76], [3.87, 7.09, 31.34], [-0.0, 1.38, 31.19], [3.41, 6.89, 62.16], [3.74, 4.45, 60.4], [1.35, 5.08, 58.54], [2.06, 13.9, 56.7], [3.57, 4.3, 54.94], [1.38, 5.1, 51.71], [2.11, 13.94, 49.95], [3.64, 4.36, 48.09], [1.29, 5.02, 46.23], [1.63, 2.59, 44.47], [3.71, 4.42, 41.24], [1.33, 5.06, 39.48], [3.24, 6.76, 37.53], [3.45, 4.28, 35.81], [1.22, 4.96, 33.93], [1.86, 2.79, 62.16], [-1.69, 10.6, 60.4], [-0.2, 0.98, 58.54], [0.51, 9.8, 56.7], [-1.85, 10.44, 54.94], [-0.17, 1.01, 51.71], [0.56, 9.84, 49.95], [-1.79, 10.51, 48.09], [-0.26, 0.93, 46.23], [2.02, 13.86, 44.47], [-1.72, 10.57, 41.24], [-0.22, 0.97, 39.48], [1.63, 2.6, 37.55], [-1.93, 10.37, 35.9], [5.45, 5.91, 34.1], [0.69, 9.96, 62.16], [1.03, 7.52, 60.4], [-1.36, 8.15, 58.54], [3.22, 6.73, 56.7], [0.86, 7.37, 54.94], [-1.33, 8.18, 51.71], [3.27, 6.77, 49.95], [0.92, 7.43, 48.09], [-1.42, 8.1, 46.23], [-1.08, 5.67, 44.47], [0.99, 7.49, 41.24], [-1.38, 8.13, 39.48], [0.48, 9.76, 37.67], [0.8, 7.36, 35.68], [-1.66, 7.92, 34.0], [2.24, 14.06, 62.16], [2.58, 11.62, 60.4], [0.19, 12.25, 58.54], [-1.04, 5.71, 56.7], [2.41, 11.47, 54.94], [0.22, 12.27, 51.71], [-0.99, 5.74, 49.95], [2.47, 11.53, 48.09], [0.13, 12.19, 46.23], [0.47, 9.76, 44.47], [2.54, 11.59, 41.24], [0.17, 12.23, 39.48], [2.01, 13.86, 37.64], [2.37, 11.38, 35.81], [-0.05, 12.0, 34.15], [-0.86, 5.87, 62.16], [-0.52, 3.43, 60.4], [2.9, 9.18, 58.54], [1.68, 2.63, 56.7], [-0.69, 3.28, 54.94], [2.93, 9.2, 51.71], [1.72, 2.67, 49.95], [-0.62, 3.34, 48.09], [2.84, 9.12, 46.23], [3.18, 6.69, 44.47], [-0.56, 3.4, 41.24], [2.88, 9.16, 39.48], [-1.04, 5.68, 37.63], [-0.84, 3.29, 35.7], [2.64, 9.03, 33.89]], "relaxed_positions_A": [[1.93, 6.58, 7.22], [-0.0, 7.14, 6.96], [-0.0, 9.94, 7.68], [-0.0, 8.36, 8.78], [1.94, 7.63, 8.89], [0.0, 9.78, 10.29], [-0.0, 7.11, 10.69], [1.94, 6.5, 10.89], [0.0, 8.87, 12.1], [1.94, 8.28, 12.24], [1.94, 5.6, 12.71], [1.94, 7.14, 14.05], [0.0, 7.81, 14.05], [1.94, 5.6, 15.4], [1.94, 8.28, 15.87], [0.0, 8.87, 16.01], [1.94, 6.49, 17.24], [0.0, 7.08, 17.38], [0.0, 9.76, 17.85], [0.0, 8.22, 19.19], [1.94, 7.55, 19.19], [0.0, 9.76, 20.53], [0.0, 7.08, 21.0], [1.94, 6.49, 21.14], [0.0, 8.87, 22.37], [1.94, 8.28, 22.51], [1.94, 5.6, 22.98], [1.94, 7.14, 24.33], [0.0, 7.81, 24.33], [1.94, 5.6, 25.67], [1.94, 8.28, 26.14], [0.0, 8.87, 26.28], [1.94, 6.51, 27.48], [0.0, 7.1, 27.68], [0.0, 9.78, 28.1], [0.01, 8.36, 29.57], [1.94, 7.61, 29.48], [0.0, 9.88, 30.79], [0.02, 7.1, 31.33], [1.95, 6.53, 31.16], [-1.94, 6.58, 7.22], [1.93, 12.26, 6.96], [1.94, 15.06, 7.68], [1.94, 13.48, 8.78], [-1.94, 7.63, 8.89], [1.94, 14.9, 10.29], [1.94, 12.23, 10.69], [-1.93, 6.5, 10.89], [1.94, 13.99, 12.1], [-1.94, 8.28, 12.24], [-1.94, 5.6, 12.71], [-1.94, 7.14, 14.05], [1.94, 12.93, 14.05], [-1.94, 5.6, 15.4], [-1.94, 8.28, 15.87], [1.94, 13.99, 16.01], [-1.94, 6.49, 17.24], [1.94, 12.2, 17.38], [1.94, 14.88, 17.85], [1.94, 13.34, 19.19], [-1.94, 7.55, 19.19], [1.94, 14.88, 20.53], [1.94, 12.2, 21.0], [-1.94, 6.49, 21.14], [1.94, 13.99, 22.37], [-1.94, 8.28, 22.51], [-1.94, 5.6, 22.98], [-1.94, 7.14, 24.33], [1.94, 12.93, 24.33], [-1.94, 5.6, 25.67], [-1.94, 8.28, 26.14], [1.94, 13.99, 26.28], [-1.93, 6.51, 27.48], [1.94, 12.22, 27.68], [1.94, 14.89, 28.09], [1.93, 13.45, 29.56], [-1.93, 7.6, 29.48], [1.94, 15.0, 30.73], [1.94, 12.22, 31.33], [-1.93, 6.57, 31.17], [-0.0, 11.7, 7.22], [1.93, 2.02, 6.96], [1.94, 4.82, 7.68], [1.94, 3.24, 8.78], [-0.0, 12.75, 8.89], [1.94, 4.66, 10.29], [1.94, 1.99, 10.69], [0.0, 11.62, 10.89], [1.94, 3.75, 12.1], [0.0, 13.4, 12.24], [0.0, 10.72, 12.71], [0.0, 12.26, 14.05], [1.94, 2.69, 14.05], [0.0, 10.72, 15.4], [0.0, 13.4, 15.87], [1.94, 3.75, 16.01], [0.0, 11.61, 17.24], [1.94, 1.96, 17.38], [1.94, 4.64, 17.85], [1.94, 3.1, 19.19], [0.0, 12.67, 19.19], [1.94, 4.64, 20.53], [1.94, 1.96, 21.0], [0.0, 11.61, 21.14], [1.94, 3.75, 22.37], [0.0, 13.4, 22.51], [0.0, 10.72, 22.98], [0.0, 12.26, 24.33], [1.94, 2.69, 24.33], [0.0, 10.72, 25.67], [0.0, 13.4, 26.14], [1.94, 3.75, 26.28], [-0.0, 11.63, 27.48], [1.93, 1.98, 27.68], [1.93, 4.65, 28.09], [1.93, 3.21, 29.55], [-0.0, 12.71, 29.48], [1.96, 4.77, 30.7], [1.92, 1.99, 31.34], [-0.01, 11.67, 31.18], [-0.0, 1.46, 7.22], [3.87, 7.14, 6.96], [3.87, 9.94, 7.68], [3.87, 8.36, 8.78], [-0.0, 2.51, 8.89], [3.88, 9.78, 10.29], [3.87, 7.11, 10.69], [0.0, 1.38, 10.89], [3.87, 8.87, 12.1], [0.0, 3.16, 12.24], [0.0, 0.48, 12.71], [0.0, 2.02, 14.05], [3.87, 7.81, 14.05], [0.0, 0.48, 15.4], [0.0, 3.16, 15.87], [3.87, 8.87, 16.01], [0.0, 1.37, 17.24], [3.87, 7.08, 17.38], [3.87, 9.76, 17.85], [3.87, 8.22, 19.19], [0.0, 2.43, 19.19], [3.87, 9.76, 20.53], [3.87, 7.08, 21.0], [0.0, 1.37, 21.14], [3.87, 8.87, 22.37], [0.0, 3.16, 22.51], [0.0, 0.48, 22.98], [0.0, 2.02, 24.33], [3.87, 7.81, 24.33], [0.0, 0.48, 25.67], [0.0, 3.16, 26.14], [3.87, 8.87, 26.28], [-0.01, 1.39, 27.48], [3.87, 7.1, 27.68], [3.87, 9.78, 28.1], [3.88, 8.37, 29.57], [-0.01, 2.49, 29.48], [3.89, 9.89, 30.78], [3.86, 7.11, 31.37], [-0.0, 1.41, 31.18], [3.4, 6.89, 62.16], [3.73, 4.45, 60.4], [1.34, 5.08, 58.54], [2.06, 13.9, 56.7], [3.56, 4.3, 54.94], [1.38, 5.1, 51.71], [2.1, 13.94, 49.95], [3.63, 4.36, 48.09], [1.28, 5.02, 46.23], [1.63, 2.59, 44.47], [3.7, 4.42, 41.24], [1.33, 5.06, 39.48], [3.22, 6.73, 37.54], [3.43, 4.28, 35.79], [1.2, 4.93, 33.89], [1.85, 2.79, 62.16], [-1.69, 10.59, 60.4], [-0.21, 0.98, 58.54], [0.51, 9.8, 56.7], [-1.86, 10.44, 54.94], [-0.17, 1.01, 51.71], [0.55, 9.84, 49.95], [-1.79, 10.5, 48.09], [-0.27, 0.93, 46.23], [2.01, 13.86, 44.47], [-1.72, 10.56, 41.24], [-0.22, 0.96, 39.48], [1.63, 2.61, 37.56], [-1.93, 10.37, 35.88], [5.46, 5.91, 34.09], [0.69, 9.96, 62.16], [1.02, 7.52, 60.4], [-1.37, 8.15, 58.54], [3.22, 6.73, 56.7], [0.85, 7.37, 54.94], [-1.34, 8.18, 51.71], [3.27, 6.77, 49.95], [0.92, 7.43, 48.09], [-1.43, 8.09, 46.23], [-1.09, 5.66, 44.47], [0.99, 7.49, 41.24], [-1.38, 8.13, 39.48], [0.5, 9.76, 37.67], [0.81, 7.35, 35.64], [-1.63, 7.96, 33.97], [2.24, 14.06, 62.16], [2.57, 11.62, 60.4], [0.18, 12.25, 58.54], [-1.04, 5.7, 56.7], [2.4, 11.47, 54.94], [0.21, 12.27, 51.71], [-1.0, 5.74, 49.95], [2.47, 11.53, 48.09], [0.12, 12.19, 46.23], [0.46, 9.76, 44.47], [2.54, 11.59, 41.24], [0.17, 12.23, 39.48], [2.01, 13.86, 37.64], [2.39, 11.37, 35.76], [-0.04, 12.01, 34.13], [-0.86, 5.86, 62.16], [-0.53, 3.43, 60.4], [2.89, 9.18, 58.54], [1.67, 2.63, 56.7], [-0.7, 3.27, 54.94], [2.93, 9.2, 51.71], [1.72, 2.67, 49.95], [-0.63, 3.34, 48.09], [2.83, 9.12, 46.23], [3.17, 6.69, 44.47], [-0.56, 3.4, 41.24], [2.88, 9.16, 39.48], [-1.02, 5.69, 37.63], [-0.83, 3.28, 35.68], [2.69, 9.03, 33.84]], "largest_force_eV_per_A": 0.049}, "notes_on_the_results": {"warnings": ["Spin–orbit coupling may close or invert Bi₂Te₂Se's gap, so its edges may be out by a few tenths of an eV.", "The comparison with measurements had no search of the whole zone, and took every spin–orbit shift from r²SCAN, so it doesn't test how the edges of Bi₂Te₂Se are found here."], "why_null": "Values of valence_offset_eV, conduction_offset_eV, interface_dipole_eV and alignment that aren't known to be sound are left out."}, "run_times": ["structure search with the learned potential PET-MAD and D3 (235 atoms): 427 s on 16 vCPUs (AMD EPYC).", "r²SCAN+rVV10 potentials and edges of a bulk crystal in our DFT code, 2 runs (5 to 16 atoms): 6 to 8 s each on 16 vCPUs (AMD EPYC).", "HSE06 band edges of a bulk crystal in our DFT code, 2 runs (5 to 16 atoms): 10 to 13 s each on 16 vCPUs (AMD EPYC).", "r²SCAN+rVV10 relaxation of a slab in our DFT code, 3 runs (75 to 235 atoms): 117 to 1,239 s each on 16 vCPUs (AMD EPYC).", "r²SCAN+rVV10 single point of a slab in our DFT code (235 atoms): 526 s on 60 vCPUs (AMD EPYC).", "r²SCAN+rVV10 single point of a slab in our DFT code, 2 runs (75 to 160 atoms): 68 to 77 s each on 16 vCPUs (AMD EPYC).", "HSE06 band edges of Ta₃N₅, at listed points and over the zone, in our DFT code (16 atoms): 20 s on 16 vCPUs (AMD EPYC).", "HSE06 band edges of Bi₂Te₂Se, at listed points and over the zone, in our DFT code (5 atoms): 17 s on 16 vCPUs (Intel Xeon).", "HSE06 band edges of Bi₂Te₂Se over the zone, without and with spin–orbit coupling, each started from r²SCAN, in our DFT code (5 atoms): 172 s on 16 vCPUs (Intel Xeon)."]}